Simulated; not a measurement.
{"series": "Wet etching by H₂F₃⁻, with 3 further water molecules: Si–H, with H or SiH₃ on the centre", "what_changes": "the number of SiH₃ groups on the centre", "about": "These values are gathered from the members' own records, and the series may have further members that aren't given here. A pair of members is compared in the methods that have both. The methods disagree on it if two put it in opposite orders, each by more than any stated margin, and it's otherwise too close to tell if one is within that margin. Signs are counted likewise. A percentage is null where the mean size is within the margin. Agreement between methods doesn't show that they're right.", "quantities": [{"quantity": "the free-energy barrier at 25 °C, in kJ/mol, as the largest rise from the separate reactants, their complex or an intermediate", "methods_and_checks": ["Each cluster is a free molecule, whose name gives the bond that breaks after a dash, or as atoms 1 and 2 of its SMILES, and one step's rate isn't a film's etch rate. The functionals' values are def2-TZVPD single points by PySCF 2.15.1, in SMD water unless another continuum is named, on B3LYP-D4's structures, which a learned potential proposed, and with B3LYP-D4's vibrations. Any CCSD(T) is Psi4 1.11's DLPNO, with MP2's correction to the basis limit and ωB97M-V's solvation. The separate reactants are the cluster alone, and the etchant with its waters, each at 1 mol/L but for water, which is pure. Every method's barrier is along the path whose top is the lowest found by ωB97M-V, though it may start from a minimum beside that path, and every method's highest free energy is on that same path, which needn't be the lowest by the other methods. These calculations missed their check against measurements. ωB97M-V's barriers are 13 kJ/mol (17%) off on average for molecules in water, and order 49 of 53 clearly different pairs rightly, but its differences are about as far off as the measured ones are large. Against films' etch rates it's 27 kJ/mol (30%) off for Si, Ge and their compounds, and 44 (54%) too low for metals' oxides. It orders only 24 of 35 clear pairs of films rightly, and wrongly makes nitride faster than silica in dilute HF, and Ge slower than Si in H₂O₂."], "members": [{"member": "SiH(SiH₃)₂–H", "note": "Associative.", "ωB97M-V": 80.4, "PBE0-D3(BJ)": 74.0, "r²SCAN-D4": 65.3, "LC-ωPBE-D3(BJ)": 83.5, "CCSD(T)": 95.0, "ωB97M-V in C-PCM": 90.2}, {"member": "Si(SiH₃)₃–H", "note": "Associative.", "ωB97M-V": 87.3, "PBE0-D3(BJ)": 81.5, "r²SCAN-D4": 73.3, "LC-ωPBE-D3(BJ)": 91.7, "ωB97M-V in C-PCM": 96.8}], "agreement": {"margin": 4.0, "all methods": {"on_each_member's_sign": {"agree": 2, "disagree": 0}, "on_each_pair's_order": {"agree": 1, "disagree": 0}}, "PBE0-D3(BJ) against ωB97M-V": {"on_each_member's_sign": {"agree": 2, "disagree": 0}, "on_each_pair's_order": {"agree": 1, "disagree": 0}, "mean_difference": -6.1, "mean_absolute_difference_as_percent_of_the_mean_size": 7.3, "mean_absolute_difference_in_changes_between_members_as_percent_of_their_mean_size": 8.7}, "r²SCAN-D4 against ωB97M-V": {"on_each_member's_sign": {"agree": 2, "disagree": 0}, "on_each_pair's_order": {"agree": 1, "disagree": 0}, "mean_difference": -14.6, "mean_absolute_difference_as_percent_of_the_mean_size": 17.4, "mean_absolute_difference_in_changes_between_members_as_percent_of_their_mean_size": 15.9}, "LC-ωPBE-D3(BJ) against ωB97M-V": {"on_each_member's_sign": {"agree": 2, "disagree": 0}, "on_each_pair's_order": {"agree": 1, "disagree": 0}, "mean_difference": 3.75, "mean_absolute_difference_as_percent_of_the_mean_size": 4.5, "mean_absolute_difference_in_changes_between_members_as_percent_of_their_mean_size": 18.8}, "ωB97M-V in C-PCM against ωB97M-V": {"on_each_member's_sign": {"agree": 2, "disagree": 0}, "on_each_pair's_order": {"agree": 1, "disagree": 0}, "mean_difference": 9.65, "mean_absolute_difference_as_percent_of_the_mean_size": 11.5, "mean_absolute_difference_in_changes_between_members_as_percent_of_their_mean_size": 4.3}}}, {"quantity": "the path's highest free energy above the separate reactants at 25 °C, in kJ/mol", "methods_and_checks": ["Each cluster is a free molecule, whose name gives the bond that breaks after a dash, or as atoms 1 and 2 of its SMILES, and one step's rate isn't a film's etch rate. The functionals' values are def2-TZVPD single points by PySCF 2.15.1, in SMD water unless another continuum is named, on B3LYP-D4's structures, which a learned potential proposed, and with B3LYP-D4's vibrations. Any CCSD(T) is Psi4 1.11's DLPNO, with MP2's correction to the basis limit and ωB97M-V's solvation. The separate reactants are the cluster alone, and the etchant with its waters, each at 1 mol/L but for water, which is pure. Every method's barrier is along the path whose top is the lowest found by ωB97M-V, though it may start from a minimum beside that path, and every method's highest free energy is on that same path, which needn't be the lowest by the other methods. These calculations missed their check against measurements. ωB97M-V's barriers are 13 kJ/mol (17%) off on average for molecules in water, and order 49 of 53 clearly different pairs rightly, but its differences are about as far off as the measured ones are large. Against films' etch rates it's 27 kJ/mol (30%) off for Si, Ge and their compounds, and 44 (54%) too low for metals' oxides. It orders only 24 of 35 clear pairs of films rightly, and wrongly makes nitride faster than silica in dilute HF, and Ge slower than Si in H₂O₂."], "members": [{"member": "SiH(SiH₃)₂–H", "ωB97M-V": 80.4, "PBE0-D3(BJ)": 74.0, "r²SCAN-D4": 65.3, "LC-ωPBE-D3(BJ)": 83.5, "CCSD(T)": 95.0, "ωB97M-V in C-PCM": 90.2}, {"member": "Si(SiH₃)₃–H", "ωB97M-V": 87.3, "PBE0-D3(BJ)": 81.5, "r²SCAN-D4": 73.3, "LC-ωPBE-D3(BJ)": 91.7, "ωB97M-V in C-PCM": 96.8}], "agreement": {"margin": 4.0, "all methods": {"on_each_member's_sign": {"agree": 2, "disagree": 0}, "on_each_pair's_order": {"agree": 1, "disagree": 0}}, "PBE0-D3(BJ) against ωB97M-V": {"on_each_member's_sign": {"agree": 2, "disagree": 0}, "on_each_pair's_order": {"agree": 1, "disagree": 0}, "mean_difference": -6.1, "mean_absolute_difference_as_percent_of_the_mean_size": 7.3, "mean_absolute_difference_in_changes_between_members_as_percent_of_their_mean_size": 8.7}, "r²SCAN-D4 against ωB97M-V": {"on_each_member's_sign": {"agree": 2, "disagree": 0}, "on_each_pair's_order": {"agree": 1, "disagree": 0}, "mean_difference": -14.6, "mean_absolute_difference_as_percent_of_the_mean_size": 17.4, "mean_absolute_difference_in_changes_between_members_as_percent_of_their_mean_size": 15.9}, "LC-ωPBE-D3(BJ) against ωB97M-V": {"on_each_member's_sign": {"agree": 2, "disagree": 0}, "on_each_pair's_order": {"agree": 1, "disagree": 0}, "mean_difference": 3.75, "mean_absolute_difference_as_percent_of_the_mean_size": 4.5, "mean_absolute_difference_in_changes_between_members_as_percent_of_their_mean_size": 18.8}, "ωB97M-V in C-PCM against ωB97M-V": {"on_each_member's_sign": {"agree": 2, "disagree": 0}, "on_each_pair's_order": {"agree": 1, "disagree": 0}, "mean_difference": 9.65, "mean_absolute_difference_as_percent_of_the_mean_size": 11.5, "mean_absolute_difference_in_changes_between_members_as_percent_of_their_mean_size": 4.3}}}]}